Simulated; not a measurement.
{"title": "Diffusion of Ar through CsCl-type RuSi, as an interstitial", "series": ["Ar in silicides, between the sites", "Light impurities in CsCl-type RuSi, between the sites"], "method": "Plane-wave PAW DFT in VASP 6.6.1, in a neutral periodic cell of the ideal crystal, of fixed size, with no spin–orbit coupling. The supercells have no spin, though PBEsol tested the guest's main structures for a moment. The learned potentials PET-OMat-S 1.0 and PET-MAD-S 1.6 proposed structures and shaped the optimiser's steps, and give none of the values. r²SCAN relaxed them with quicker settings: a coarse 2×2×2 k-mesh, a smearing of 0.2 eV, a cutoff of 400 eV, and softer PAW datasets, some with fewer semicore shells. Those also gave the guest's force constants, by central differences with the host held still. Its final energies are single points at 500 eV, with the recommended or harder datasets, on a 5×5×5 mesh in the coarse mesh's density (Harris's energy), extrapolated from a smearing of 0.1 eV to none. For those each structure was given any symmetry that it had within 0.1 Å, and stretched to those datasets' lattice, which was relaxed at 800 eV. r²SCAN+rVV10, PBEsol and RPBE gave single points at those structures on the coarse mesh, stretched to each one's own lattice (for r²SCAN+rVV10 only to first order, by the pressure), and take r²SCAN's correction for the mesh and its force constants. Each relaxed its own gases and elements.", "search": "Between them the potentials found 21 forms and tried 137 paths. r²SCAN's runs on those that could matter numbered 33 for single points, 3 for relaxations and 1 for searches for saddles. Each new saddle that converged was followed down to its ends. Twenty random cases were searched again, harder and from another seed but with the same potentials. They gave no path that was over 0.02 eV (1%) lower. The guest may push out a host atom that stays near, but the crystal has no other defect. In a real film, grain boundaries are often much faster than the lattice.", "definitions": "A migration barrier is the highest saddle of the lowest path found on which the guest can travel without end in those directions, over its lowest form. Directions are on the conventional cell's three axes. The diffusivity is a lone interstitial's, from harmonic transition-state theory for each hop found, summed over the crystal's network of them. It counts only the guest's own vibrations, and leaves out the host's, tunnelling, recrossing, expansion, melting and changes of phase. The theory fails where a barrier is under a few kT, and an error of 0.1 eV is 0.75 decades at 400 °C. The activation energy and D₀ are those of the tangent to ln D against 1/kT. The permeability is the interstitials' steady flux times a film's thickness, with 1 bar of each named gas on one side and no guest on the other. It assumes a dilute solution, surfaces in equilibrium with the gases, and that no compound of the guest forms, so under a reactive gas it's only a coefficient, to be scaled down to the guest's real activity. A relaxation volume is the defect's swelling of the crystal at a fixed shape: the rise in the cell's pressure times its volume, over the bulk modulus for an even scaling of the perfect crystal. A free crystal's can differ much where the crystal is anisotropic or its atoms shift under pressure, and a small one even in sign. The strain energy is roughly what the even swelling would release, and hasn't been taken off.", "known_errors": "We found no sound measurement for this sort of guest and host, so these values are unchecked. In tests, a still finer mesh moved barriers by up to 0.04 eV (3%) in eight cases, harder datasets at 600 eV by up to 0.01 eV (1%) in six, and a self-consistent density by as much in five. The fine mesh's own correction can be 0.2 eV (about 10%), so the path that the coarse one chose may not be quite the lowest. The cell's size wasn't tested. Relaxation volumes come from the coarse mesh, and were up to 12% off for five interstitials, and probably about 20% for copper's vacancy, though one doubtful test gave 50%. A hop that seemed to lie well under the highest had only one single point, which can miss its top.", "doubts": ["Some of these results are doubtful; see the notes after them."], "host": {"name": "CsCl-type RuSi", "structure": "CsCl type", "space_group": "Pm-3m (221)", "r²SCAN lattice constants, Å": [2.916, 2.916, 2.916], "r²SCAN bulk modulus, under a uniform stretch with no relaxation, GPa": 280, "supercell": "108 sites, about 12 Å or more from their images", "formation energy, eV per atom": {"r²SCAN": -0.64, "r²SCAN+rVV10": -0.66, "PBEsol": -0.72, "RPBE": -0.61}, "r²SCAN mean Bader charges, e": {"Ru": -0.78, "Si": 0.78}}, "traps": "In r²SCAN, the Ru vacancy binds this guest by 4.63 eV. In r²SCAN, the Si vacancy binds this guest by 6.28 eV. With vacancies in equilibrium, r²SCAN has at most about 10^-44 of the guests as interstitials at 400 °C. So a measured diffusivity would be that much lower, unless the guest moves faster with vacancies, which wasn't calculated. Such traps lower the effective diffusivity, but not the steady permeation by interstitials.", "values": {"migration barrier in all three dimensions, eV": {"static": {"r²SCAN": 1.6, "r²SCAN+rVV10": 1.59, "PBEsol": 1.29, "RPBE": 1.5}, "with zero-point energies": {"r²SCAN": 1.58, "r²SCAN+rVV10": 1.57, "PBEsol": 1.27, "RPBE": 1.48}}, "agreement": "r²SCAN, r²SCAN+rVV10, PBEsol and RPBE put the lowest static barrier from 1.29 to 1.60 eV, a spread of 19% of r²SCAN's value.", "diffusivity": {"log₁₀ D, with D in m²/s": {"100 °C": {"r²SCAN": -29.4, "r²SCAN+rVV10": -29.1, "PBEsol": -25.2, "RPBE": -28.0}, "400 °C": {"r²SCAN": -19.7, "r²SCAN+rVV10": -19.6, "PBEsol": -17.4, "RPBE": -19.0}, "800 °C": {"r²SCAN": -15.3, "r²SCAN+rVV10": -15.2, "PBEsol": -13.8, "RPBE": -14.8}}, "activation energy at 400 °C, eV": {"r²SCAN": 1.6, "r²SCAN+rVV10": 1.58, "PBEsol": 1.29, "RPBE": 1.5}, "log₁₀ D₀ at 400 °C, with D₀ in m²/s": {"r²SCAN": -7.8, "r²SCAN+rVV10": -7.8, "PBEsol": -7.8, "RPBE": -7.8}}, "log₁₀ of the permeability, in atoms m⁻¹ s⁻¹": {"under Ar": {"100 °C": {"r²SCAN": -188.9, "r²SCAN+rVV10": -189.0, "PBEsol": -180.7, "RPBE": -181.5}, "400 °C": {"r²SCAN": -98.0, "r²SCAN+rVV10": -98.0, "PBEsol": -93.4, "RPBE": -93.8}, "800 °C": {"r²SCAN": -55.7, "r²SCAN+rVV10": -55.8, "PBEsol": -52.9, "RPBE": -53.2}}}}, "the lowest form, in r²SCAN": {"form": "The guest is on a site of Si, 0.08 Å from its centre. An atom of Si (3.0 Å from the guest) lies off the sites, or shares one.", "guest's nearest atoms' distances, Å": {"Ru": [2.7, 2.7, 2.71, 2.71, 2.72, 2.72, 2.72, 2.72], "Si": [2.92, 2.97, 2.98, 2.99, 3.0, 3.0, 3.0]}, "guest's Bader charge, e": -0.18, "guest's Bader volume, Å³": 12.9, "quanta of the guest's vibrations, meV": [32, 36, 37], "relaxation volume, Å³": 34.3, "strain energy of the fixed cell, eV": 0.77, "atoms around the guest (x y z from it, Å)": "Ru 1.33 1.82 -1.49; Ru 1.33 -1.82 -1.49; Ru -1.61 1.56 -1.52; Ru -1.61 -1.56 -1.52; Ru -1.59 1.54 1.58; Ru -1.59 -1.54 1.58; Ru 1.45 1.61 1.64; Ru 1.45 -1.61 1.64; Si -0.06 0.00 -2.92; Si 2.63 0.00 -1.39; Si 2.89 0.00 0.73; Si -2.99 0.00 0.02; Si -0.10 3.00 0.07; Si -0.10 -3.00 0.07; Si -0.08 0.00 3.00"}, "the highest saddle for travel in all three dimensions, in r²SCAN": {"on a hop in which": "the guest moves 1.03 Å and an atom of Si moves 0.94 Å", "form": "The guest lies 1.13 Å from the nearest site, which is one of Si. Site with no atom of its own within 0.7 Å: Si (1.1 Å from the guest). An atom of Si (2.2 Å from the guest) lies off the sites, or shares one.", "guest's nearest atoms' distances, Å": {"Si": [2.2, 2.4], "Ru": [2.44, 2.44, 2.44, 2.44]}, "guest's Bader charge, e": -0.38, "guest's Bader volume, Å³": 12.6, "quanta of the guest's vibrations across the path, meV": [32, 32], "relaxation volume, Å³": 34.1, "strain energy of the fixed cell, eV": 0.76, "atoms around the guest (x y z from it, Å)": "Si 0.00 0.00 -2.20; Si 0.00 0.00 2.40; Ru -1.71 -1.71 0.37; Ru 1.71 1.71 0.37; Ru -1.71 1.71 0.37; Ru 1.71 -1.71 0.37; Si 0.00 2.95 -1.06; Si 2.95 0.00 -1.06; Si -2.95 0.00 -1.06; Si 0.00 -2.95 -1.06; Si -2.93 0.00 1.72; Si 0.00 -2.93 1.72; Si 0.00 2.93 1.72; Si 2.93 0.00 1.72; Ru 1.57 1.57 -2.58; Ru -1.57 1.57 -2.58; Ru 1.57 -1.57 -2.58; Ru -1.57 -1.57 -2.58"}, "path": {"about": "These hops can be repeated without end, with any steps between forms that differ by under 0.35 Å, which are taken to have no barrier and aren't listed. Energies here are r²SCAN's with the quicker settings, which can be 0.1 eV or more off, over form A, which is the lowest. A form with no energy wasn't fully relaxed in DFT, and its shape may be a learned potential's.", "forms": {"A": {"energy, eV": 0.0, "form": "The guest is on a site of Si, 0.08 Å from its centre. An atom of Si (3.0 Å from the guest) lies off the sites, or shares one.", "guest's nearest atoms' distances, Å": {"Ru": [2.7, 2.7, 2.71, 2.71, 2.72, 2.72, 2.72, 2.72], "Si": [2.92, 2.97, 2.98, 2.99, 3.0, 3.0, 3.0]}}, "B": {"energy, eV": null, "form": "The guest is on a site of Si, 0.11 Å from its centre. Site with no atom of its own within 0.7 Å: Si (2.8 Å from the guest). An atom of Si (2.9 Å from the guest) lies off the sites, or shares one. An atom of Si (2.9 Å from the guest) lies off the sites, or shares one.", "guest's nearest atoms' distances, Å": {"Ru": [2.67, 2.68, 2.68, 2.68, 2.69, 2.69, 2.69, 2.7], "Si": [2.92, 2.92, 2.92, 2.96, 3.0, 3.01, 3.02]}}, "C": {"energy, eV": null, "form": "The guest is on a site of Si, 0.42 Å from its centre. Site with no atom of its own within 0.7 Å: Si (3.3 Å from the guest). An atom of Si (2.1 Å from the guest) lies off the sites, or shares one. An atom of Si (4.2 Å from the guest) lies off the sites, or shares one.", "guest's nearest atoms' distances, Å": {"Si": [2.13, 2.66], "Ru": [2.47, 2.47, 2.48, 2.48]}}, "D": {"energy, eV": null, "form": "The guest lies 1.45 Å from the nearest site, which is one of Si. Sites with no atom of their own within 0.7 Å: Si (1.5 Å from the guest), Si (1.5 Å from the guest). An atom of Si (2.2 Å from the guest) lies off the sites, or shares one. An atom of Si (2.3 Å from the guest) lies off the sites, or shares one.", "guest's nearest atoms' distances, Å": {"Si": [2.22, 2.27], "Ru": [2.36, 2.36, 2.39, 2.4]}}}, "hops": [{"from": "B", "to": "B", "top, eV": null, "note": "No saddle was shown to join these forms. The path is a learned potential's or a straight one, which DFT checked only by single points."}, {"from": "A", "to": "C", "top, eV": null, "note": "No saddle was shown to join these forms. The path is a learned potential's or a straight one, which DFT checked only by single points."}, {"from": "C", "to": "D", "in which": "the guest moves 1.03 Å and an atom of Si moves 0.94 Å", "top, eV": 1.74}, {"from": "D", "to": "C", "in which": "the guest moves 1.03 Å and an atom of Si moves 0.94 Å", "top, eV": 1.74}, {"from": "C", "to": "A", "top, eV": null, "note": "No saddle was shown to join these forms. The path is a learned potential's or a straight one, which DFT checked only by single points."}]}, "notes_on_the_results": {"doubts": ["The fixed cell holds 0.77 eV of strain with the lowest interstitial, and in a larger one its energy would probably be lower by half of that or more.", "The fixed cell holds 0.76 eV of strain with the highest saddle, and in a larger one its energy would probably be lower by half of that or more."]}, "run_times": ["a perfect crystal, relaxed in r²SCAN in VASP, 4 runs (2 atoms): 43 to 171 s each on 32 vCPUs (AMD EPYC, Intel Xeon).", "a perfect crystal, relaxed in PBEsol in VASP, 3 runs (2 atoms): 35 to 61 s each on 32 vCPUs (AMD EPYC, Intel Xeon).", "a perfect crystal, relaxed in RPBE in VASP, 3 runs (2 atoms): 33 to 104 s each on 32 vCPUs (AMD EPYC, Intel Xeon).", "a perfect crystal, relaxed in r²SCAN+rVV10 in VASP, 3 runs (2 atoms): 77 to 169 s each on 32 vCPUs (AMD EPYC, Intel Xeon).", "a reference gas, relaxed in r²SCAN in VASP, with its vibrations (1 atoms): 55 s on 16 vCPUs (AMD EPYC).", "a reference gas, relaxed in PBEsol in VASP, with its vibrations (1 atoms): 25 s on 16 vCPUs (Intel Xeon).", "a reference gas, relaxed in RPBE in VASP, with its vibrations (1 atoms): 31 s on 16 vCPUs (AMD EPYC).", "a reference gas, relaxed in r²SCAN+rVV10 in VASP, with its vibrations (1 atoms): 80 s on 16 vCPUs (Intel Xeon).", "single points in r²SCAN and r²SCAN+rVV10 in VASP, with Bader charges by critic2, and r²SCAN's levels on the fine mesh, 3 runs (108 to 109 atoms): 2,481 to 3,813 s each on 32 vCPUs (AMD EPYC, Intel Xeon).", "a PBEsol single point in VASP, on the coarse mesh, 3 runs (108 to 109 atoms): 540 to 1,025 s each on 16 vCPUs (AMD EPYC, Intel Xeon).", "a RPBE single point in VASP, on the coarse mesh, 3 runs (108 to 109 atoms): 699 to 768 s each on 16 vCPUs (AMD EPYC).", "a search for forms and paths with the learned potential PET-OMat-S 1.0, which only proposes structures (109 atoms): 1,143 s on 8 vCPUs (AMD EPYC).", "a search for forms and paths with the learned potential PET-MAD-S 1.6, which only proposes structures (109 atoms): 1,074 s on 8 vCPUs (AMD EPYC).", "the choice of the next runs, with any further paths from the learned potential PET-OMat-S 1.0, 6 runs: 3 to 7 s each on 4 vCPUs (AMD EPYC, Intel Xeon).", "a r²SCAN single point in VASP, to screen a proposed structure, 33 runs (109 atoms): 378 to 989 s each on 16 vCPUs (AMD EPYC, Intel Xeon).", "a r²SCAN relaxation in VASP, with the guest's force constants, 3 runs (109 atoms): 1,722 to 2,862 s each on 32 vCPUs (AMD EPYC).", "a r²SCAN search for a saddle in VASP, with the guest's force constants and a descent to its ends (109 atoms): 5,393 s on 32 vCPUs (AMD EPYC).", "PBEsol single points in VASP, with and without spin, 2 runs (109 atoms): 1,130 to 1,294 s each on 16 vCPUs (AMD EPYC)."]}